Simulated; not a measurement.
{"film": "amorphous InGaZnO₄ (cooled at 3 K/ps)", "defect": "a doubly ionised oxygen vacancy", "series": "Oxygen vacancies in whole cells of amorphous In–Ga–Zn oxides, from film to film", "method": "Plane-wave PAW DFT in our DFT code, at the one k-point (¼, ¼, ¼) and at the film's own fixed lattice. r²SCAN found the structures, with the middle of a smooth cutoff at 330 eV in the searches and then at 540 eV. HSE06, DD-PBE0 and HISS are single points at those structures, at 510 eV. DD-PBE0 has 1/ε∞ = 0.275 of exact exchange, by the film's calculated ε∞, and HISS is a double range-separated hybrid. An even number of electrons was relaxed without spin, and then tested for a lower magnetic state in r²SCAN, but not in the hybrids. \"HSE06, relaxed\" has each structure converged again in HSE06. The search alone was at the k-point (½, ½, ½). A site is named by the metals about its O in the perfect film. A vacancy's site is the O's place that is left over when all O are matched to those by the least movement. The vacancy was relaxed at every O, and again with each near O halfway into it. Further starts came from a learned potential, which relaxed nine hard shakes at every O, and annealed the 16 lowest sites for 16 ps at up to 900 K. The neutral vacancy was relaxed at every O and about the lowest ionised forms, with metals drawn together, but had no anneal of its own, which may raise the level. A neutral form counts only if it keeps its electrons, though one that gives them to the conduction band may lie lower. A minimum or a hop wasn't kept if its atoms that move over 0.5 Å (16 or more, for a neutral form) form a chain across the cell, and so join their own images. A glass can relax for good when it's disturbed. So at low or limiting minima the defect was undone and the film relaxed, and any gain of over 0.05 eV was added back there, and at each minimum that is nearer to that film than to the first. That test can miss a gain, so a low site may still owe some of its depth to one. It can also find a gain that a form hadn't taken, which puts that form too high. A vacancy's O was put back in its own place and in other holes, 24 of them for the lowest sites. Hops between those minima were then tried in rounds, the likeliest to carry the flow first, by nudged elastic bands, and each saddle was converged and relaxed down both sides. It gets the lesser of their gains, and lies no lower than either. A converged elastic band also joins its own ends, at its top, and a low one that failed to was run longer, with twice the images. A band can step over a narrow saddle or a gain, or pass through a minimum or a hop that spans the cell, and so may join its ends too low. A minimum's chain across the cell was counted from the first film. But once the search had ended, up to two refused minima of charge +2 were tested further, if they lay over 0.05 eV under the lowest and had no chain as counted from a film that had relaxed for good. Each was kept if it stayed that low after more tests for a gain, and also after allowing for its change against plain vacancies in a cell four times as large. A gain that those tests found was also added back at any kept minimum that is nearer to its film than to every earlier one. The long-range barrier is the top of the lowest way that was found from a site to its own periodic image, over the cell's lowest site, without the zero-point energy. The diffusivity D is that of one defect in equilibrium on the whole periodic network, as the mean of three axes. The search aims at the lowest way in any direction, so D is often that of one channel, which repeats from cell to cell. Rates are from harmonic transition-state theory with quantum modes and no thermal expansion, times Skodje and Truhlar's tunnelling factor for a parabolic barrier. A prefactor is one saddle's rate divided by exp(−barrier/kT), so it includes the zero-point energy, which the barrier leaves out. Every method's rate has r²SCAN's prefactor, in which any other mode within 15 cm⁻¹ of zero counts as 15. The modes are the whole cell's, at the search's settings. A site's share of the time includes its vibrations' free energy, and a rate from the lowest site counts only for that site's share. Only the sites and saddles that matter most were converged at 540 eV, and have their own hybrids and modes. The rest keep the search's energies, moved as those moved on average, though a hybrid can reorder them by a few tenths of an eV. A linear fit of ours, of the hybrids' energies to interatomic distances, then picked any further minima of charge +2 that a hybrid might put under the lowest, and up to three of those were converged too. One was passed over if it lay in another relaxed film, or if its own or a neighbour's undoing showed a gain in r²SCAN, or by that fit one of over half its depth in a hybrid. No value is the fit's. It also picked saddles to converge, where their assumed heights made a hybrid's way across seem too low or too high. A step's free energy is never taken as lower than that of either end. Where unconverged minima more than halved D in that way, the weightiest were converged too. A missed hop would make D too low, and a missed deeper site too high. A real film also has rarer and deeper sites than one cell, and other defects that trap, so fewer defects should move more slowly there. A formation energy has the Fermi level at the same method's conduction edge, with the atoms at rest, counts O from ½O₂ and H from ½H₂, and has Kumagai and Oba's correction for a charge's images, as the mean over the cell's converged structures at that charge. The level is the Fermi level at which the lowest forms that were found at the two charges tie, wherever they lie in the cell. It's counted from that edge, so one in the gap is negative. D is the vacancy's, as the net flow of O that it carries, and not a tracer's. D at the edge is for the Fermi level at the conduction edge, if the ionised vacancy freely becomes the cell's lowest neutral one, which is assumed not to move. That one's hops would raise it, and a lower neutral form would lower it. It leaves out the charge +1, and the change in vibrations between those two. In, Ga and Zn count as bonded to O within 2.65, 2.35 and 2.5 Å, and to H within 2.45, 2.2 and 2.25. A bond to O is broken or made if it passes that by 0.15 Å on both sides.", "film's_making": "The film is modelled by 8 cubic, periodic and stoichiometric cells of 168 atoms, with no surface and no hydrogen of their own. A learned potential cooled each from a melt, at 3 K/ps from 1,900 to 700 K, at no pressure. r²SCAN relaxed the cells to zero pressure, though a cube keeps a shear stress of about 1 GPa, and aged them: it put a vacancy (neutral, and +2) or a proton at each O, or a hydride beside each metal atom, relaxed, undid that and relaxed again, and kept any form that was over 0.04 eV lower with no O–O or metal–metal bond. A wider search can still find lower ones. A sputtered or ALD film isn't made so, and its structure may differ.", "known_errors": "An ionised vacancy's change fills much of so small a cell, so one cell's figures are rough. In six cells of different compositions, r²SCAN's search went on with more starts at every O, about 65% more hops and a longer anneal at 1,000 K. That found a lower way across in three, by 0.10 to 0.32 eV, and moved the barrier by 0.13 eV (root mean square; 9%) and D at 300 °C by 0.9 of a decade. In 12 cells the lowest site and the two weightiest saddles were converged again in a cell eight times as large, in r²SCAN at the lower cutoff and with no new search. The heights of 19 saddles moved by 0.27 eV (root mean square; 19% of the mean barrier), and by up to 0.8, while 5 didn't converge. None of those cells was of lowered density. A minimum that is nearer to several relaxed films than to the first takes the greatest of their gains, which may be too much. At the search's own sites every method takes r²SCAN's gain, which the lowest has in about a third of the cells. Some of a site's depth in a hybrid may be a gain of the film's that r²SCAN lacks. The remaining tests were of single hops in such films. At the full cutoff and with opposite finite differences, 12 hops' r²SCAN prefactors moved by 0.08 of a decade (root mean square; 20%), but the harmonic approximation itself wasn't tested. At the same structures, 31 r²SCAN barriers differed in VASP by 0.05 eV (root mean square; 6%). Against the RPA at the same structures, 36 barriers of defects with H were on average 12% lower in r²SCAN, and 7 to 8% in HSE06 and DD-PBE0, while HISS's scattered by 12%. For 24 of bare vacancies, the root mean square difference was 5% in HSE06 and DD-PBE0, 10% in r²SCAN and 14% in HISS.", "lab_check": "We found no measured barrier or rate that is known to be this defect's, so these values are unchecked. Models of films' anneals and transistors' drift that were built on like calculations have missed their tests against measurements.", "cell": {"name": "cell 2", "atoms": "In24 Ga24 Zn24 O96", "side_Å": 12.95, "film's_density_g/cm³": 5.88, "defects_per_cm³": "5e+20"}, "search": "719 relaxations and 630 tried hops gave 645 minima and 348 saddles that were kept. Of those, 7 sites and 19 tops were converged at 540 eV and kept, which in r²SCAN at 300 °C have 92% of the defect's time and 85% of the resistance. The main ones are given.", "lowest_sites": [{"site": "O 77 (In3Ga)", "film's_change": {"furthest_move": "O by 1.14 Å", "move_over_0.5_Å": "3 O, 2 Ga and 1 In", "bonds_broken": "1 Ga–O", "bonds_made": "3 In–O and 3 Ga–O"}, "over_the_lowest_eV": {"r²SCAN": 0.0, "HSE06": 0.01, "DD-PBE0": 0.03, "HISS": 0.09, "HSE06, relaxed": 0.01}, "share_of_the_defect's_time_in_r²SCAN": {"100 °C": "9%", "400 °C": "4%"}}, {"site": "O 77 (In3Ga)", "film's_change": {"furthest_move": "Zn by 1.23 Å", "move_over_0.5_Å": "2 Zn, 6 O, 2 Ga and 1 In", "bonds_broken": "1 Ga–O and 3 Zn–O", "bonds_made": "3 In–O, 3 Ga–O and 2 Zn–O"}, "over_the_lowest_eV": {"r²SCAN": 0.01, "HSE06": 0.03, "DD-PBE0": 0.06, "HISS": 0.12, "HSE06, relaxed": 0.04}, "share_of_the_defect's_time_in_r²SCAN": {"100 °C": "20%", "400 °C": "10%"}}, {"site": "O 84 (In2GaZn)", "film's_change": {"furthest_move": "Zn by 3.63 Å", "move_over_0.5_Å": "2 Zn, 5 O, 1 Ga and 1 In", "bonds_broken": "3 In–O, 2 Ga–O and 6 Zn–O", "bonds_made": "4 In–O, 2 Ga–O and 5 Zn–O"}, "over_the_lowest_eV": {"r²SCAN": 0.05, "HSE06": 0.0, "DD-PBE0": 0.0, "HISS": 0.0, "HSE06, relaxed": 0.0}, "share_of_the_defect's_time_in_r²SCAN": {"100 °C": "8%", "400 °C": "9%"}}, {"site": "O 74 (In2Ga)", "film's_change": {"furthest_move": "O by 1.49 Å", "move_over_0.5_Å": "9 O, 5 Zn, 2 Ga and 1 In", "bonds_broken": "1 In–O, 3 Ga–O and 6 Zn–O", "bonds_made": "2 In–O, 6 Ga–O and 4 Zn–O"}, "over_the_lowest_eV": {"r²SCAN": 0.08, "HSE06": 0.17, "DD-PBE0": 0.19, "HISS": 0.33, "HSE06, relaxed": 0.17}, "share_of_the_defect's_time_in_r²SCAN": {"100 °C": "34%", "400 °C": "42%"}, "notes": ["Here or in a minimum beside it the film itself has relaxed for good, for which 0.51 eV, from the search, was added to every method's energy."]}], "lowest_way_across_in_r²SCAN": {"steps": 12, "sites": "O 150 (In3), O 114 (In2Ga), O 106 (InGaZn2), O 117 (InGaZn2), O 137 (InGaZn2), O 119 (In2Ga), O 85 (InGaZn), O 150 (In3)"}, "limiting_steps": [{"step": "O moves into the vacancy", "top": "a saddle", "sites": ["InGaZn", "In3"], "O_moves_Å": 2.39, "film's_change": {"furthest_move": "O by 2.39 Å", "move_over_0.5_Å": "8 O, 1 In, 1 Zn and 1 Ga", "bonds_broken": "4 In–O, 3 Ga–O and 2 Zn–O", "bonds_made": "3 In–O, 1 Ga–O and 1 Zn–O"}, "moving_O's_metals": "In at 2.01 Å (5 O), In at 2.39 Å (5 O), In at 2.56 Å (5 O)", "atoms_within_3.5_Å_of_the_moving_O_xyz": "O 0.00 0.00 0.00; In -0.90 1.79 -0.22; In 0.62 -0.50 -2.25; Ga -1.17 -0.09 2.10; In 2.31 -0.99 0.53; O 1.57 -1.96 -1.12; O -0.35 -1.72 2.37; O -1.97 1.63 1.59; O -2.37 1.03 -1.62; O 0.68 2.59 1.55; O -1.17 -1.66 -2.42; Zn 0.27 -3.13 -0.48; O 2.34 -0.33 2.47; Ga -2.72 -0.80 -1.93; O 3.36 0.80 0.15; O 2.13 1.03 -2.56", "imaginary_wavenumber_cm⁻¹": 160, "over_the_lowest_site_eV": {"r²SCAN": 1.47, "HSE06": 1.7, "DD-PBE0": 1.82, "HISS": 2.37, "HSE06, relaxed": 1.68}, "prefactor_from_r²SCAN's_lowest_site_THz": {"100 °C": 140000.0, "200 °C": 79000.0, "300 °C": 58000.0, "400 °C": 48000.0}, "share_of_the_network's_resistance_in_r²SCAN": {"100 °C": "51%", "400 °C": "40%"}, "sets_the_barrier_in": ["r²SCAN"]}, {"step": "O moves into the vacancy", "top": "a saddle", "sites": ["In3", "In2Ga"], "O_moves_Å": 1.65, "film's_change": {"furthest_move": "O by 1.65 Å", "move_over_0.5_Å": "3 O, 1 Ga and 2 In", "bonds_broken": "1 In–O and 1 Ga–O", "bonds_made": "1 In–O and 2 Ga–O"}, "moving_O's_metals": "In at 2.05 Å (5 O), In at 2.06 Å (5 O), Zn at 2.31 Å (5 O)", "atoms_within_3.5_Å_of_the_moving_O_xyz": "O 0.00 0.00 0.00; In 1.80 0.53 0.81; In -0.60 -1.95 -0.28; Zn -0.03 1.96 -1.21; O -1.93 1.63 -1.39; O 1.94 2.03 -0.72; O -1.42 -1.45 -2.13; O 0.99 2.36 1.74; O 1.17 -2.54 -1.52; O 2.04 -0.93 2.29; Ga -2.22 0.16 -2.41; In -2.49 0.27 2.23; O -0.16 -3.16 1.33; Ga 2.45 -1.25 -2.09", "imaginary_wavenumber_cm⁻¹": 58, "over_the_lowest_site_eV": {"r²SCAN": 1.45, "HSE06": 1.61, "DD-PBE0": 1.72, "HISS": 2.19, "HSE06, relaxed": 1.58}, "prefactor_from_r²SCAN's_lowest_site_THz": {"100 °C": 140000.0, "200 °C": 95000.0, "300 °C": 76000.0, "400 °C": 67000.0}, "share_of_the_network's_resistance_in_r²SCAN": {"100 °C": "27%", "400 °C": "20%"}}, {"step": "the film rearranges about the defect", "top": "a saddle", "sites": ["InGaZn2", "In2Ga"], "O_moves_Å": 1.39, "film's_change": {"furthest_move": "O by 1.39 Å", "move_over_0.5_Å": "6 O, 2 Zn and 1 In", "bonds_broken": "5 In–O and 3 Zn–O", "bonds_made": "5 In–O, 1 Ga–O and 2 Zn–O"}, "moving_O's_metals": "Zn at 1.91 Å (4 O), Zn at 1.94 Å (4 O), Ga at 2.02 Å (5 O), In at 2.58 Å (5 O)", "atoms_within_3.5_Å_of_the_moving_O_xyz": "O 0.00 0.00 0.00; Zn 1.58 -0.11 -1.06; Zn 0.37 0.87 1.69; Ga -0.64 -1.68 0.91; O -1.93 -1.51 -0.41; In -2.14 0.45 -1.37; O 0.10 -1.04 2.51; O 1.28 1.46 -2.24; O 1.00 -1.97 -1.98; O -1.41 1.19 2.50; Zn -0.90 -2.03 -2.28; Ga 0.18 2.90 -1.80; O 1.69 2.13 2.15; O 0.49 -3.31 0.92", "imaginary_wavenumber_cm⁻¹": 60, "over_the_lowest_site_eV": {"r²SCAN": 1.44, "HSE06": 1.57, "DD-PBE0": 1.66, "HISS": 2.01, "HSE06, relaxed": 1.56}, "prefactor_from_r²SCAN's_lowest_site_THz": {"100 °C": 30000.0, "200 °C": 23000.0, "300 °C": 20000.0, "400 °C": 19000.0}, "share_of_the_network's_resistance_in_r²SCAN": {"100 °C": "5%", "400 °C": "15%"}}, {"step": "O moves into the vacancy", "top": "a saddle", "sites": ["In2Ga", "InGa2"], "O_moves_Å": 1.78, "film's_change": {"furthest_move": "O by 1.78 Å", "move_over_0.5_Å": "3 O and 1 Zn", "bonds_broken": "1 In–O, 3 Ga–O and 2 Zn–O", "bonds_made": "2 In–O, 1 Ga–O and 1 Zn–O"}, "moving_O's_metals": "Ga at 1.84 Å (4 O), In at 2.06 Å (5 O), In at 2.43 Å (6 O)", "atoms_within_3.5_Å_of_the_moving_O_xyz": "O 0.00 0.00 0.00; Ga 0.16 -1.83 -0.05; In -0.04 1.61 -1.29; In -0.48 1.41 1.92; Ga 2.38 -0.11 0.89; O 2.04 -1.72 0.02; O -0.97 -2.08 1.39; O 1.65 1.61 1.41; O -1.17 2.43 0.26; Zn -2.55 -1.01 1.00; O -2.94 -1.05 -0.94; O -1.59 1.22 -2.66; O -2.49 0.54 2.21; O 1.21 0.87 -3.06; O -0.16 -3.20 -1.19", "imaginary_wavenumber_cm⁻¹": 95, "over_the_lowest_site_eV": {"r²SCAN": 1.34, "HSE06": 1.39, "DD-PBE0": 1.46, "HISS": 1.73, "HSE06, relaxed": 1.38}, "prefactor_from_r²SCAN's_lowest_site_THz": {"100 °C": 5900.0, "200 °C": 4800.0, "300 °C": 4300.0, "400 °C": 4100.0}, "share_of_the_network's_resistance_in_r²SCAN": {"100 °C": "0%", "400 °C": "0%"}, "sets_the_barrier_in": ["HISS"]}, {"step": "O moves into the vacancy", "top": "a saddle", "sites": ["In2Ga", "InZn2"], "O_moves_Å": 1.62, "film's_change": {"furthest_move": "O by 1.85 Å", "move_over_0.5_Å": "3 O, 1 Zn and 2 Ga", "bonds_broken": "2 In–O, 2 Ga–O and 2 Zn–O", "bonds_made": "3 Ga–O and 2 Zn–O"}, "moving_O's_metals": "Ga at 1.85 Å (5 O), In at 2.07 Å (5 O), In at 2.13 Å (5 O)", "atoms_within_3.5_Å_of_the_moving_O_xyz": "O 0.00 0.00 0.00; Ga 1.29 1.32 0.02; In -1.63 -0.96 -0.83; In -0.97 0.46 1.84; O -0.06 2.31 1.33; O -2.23 -1.14 1.13; O 2.52 0.37 1.05; O 2.01 0.77 -1.78; O -0.50 -1.17 -2.54; Ga 0.74 0.09 -2.96; Ga 2.39 -1.41 1.53; O -2.99 0.46 -1.62; O 0.16 -0.24 3.45", "imaginary_wavenumber_cm⁻¹": 60, "over_the_lowest_site_eV": {"r²SCAN": 1.6, "HSE06": 1.67, "DD-PBE0": 1.71, "HISS": 1.84, "HSE06, relaxed": 1.68}, "prefactor_from_r²SCAN's_lowest_site_THz": {"100 °C": 140.0, "200 °C": 140.0, "300 °C": 140.0, "400 °C": 140.0}, "share_of_the_network's_resistance_in_r²SCAN": {"100 °C": "0%", "400 °C": "0%"}, "sets_the_barrier_in": ["HSE06"]}, {"step": "O moves into the vacancy", "top": "a saddle", "sites": ["Ga2Zn", "In2Zn2"], "O_moves_Å": 2.23, "film's_change": {"furthest_move": "O by 2.27 Å", "move_over_0.5_Å": "4 O, 1 Zn and 1 Ga", "bonds_broken": "1 Ga–O and 4 Zn–O", "bonds_made": "3 Zn–O"}, "moving_O's_metals": "Ga at 1.76 Å (4 O), Ga at 1.77 Å (4 O)", "atoms_within_3.5_Å_of_the_moving_O_xyz": "O 0.00 0.00 0.00; Ga 1.66 0.12 -0.55; Ga -1.41 -1.06 -0.03; Zn -1.63 1.21 -1.85; O -2.02 -0.87 -1.79; O -2.77 -0.13 0.73; O 2.00 1.95 -0.95; O -1.09 2.71 -0.64; O 2.86 0.10 0.87; O 2.43 -0.88 -1.87; O -1.38 -2.79 0.77", "imaginary_wavenumber_cm⁻¹": 110, "over_the_lowest_site_eV": {"r²SCAN": 1.74, "HSE06": 1.68, "DD-PBE0": 1.67, "HISS": 1.65, "HSE06, relaxed": 1.67}, "prefactor_from_r²SCAN's_lowest_site_THz": {"100 °C": 11.0, "200 °C": 14.0, "300 °C": 16.0, "400 °C": 18.0}, "share_of_the_network's_resistance_in_r²SCAN": {"100 °C": "0%", "400 °C": "0%"}, "sets_the_barrier_in": ["DD-PBE0", "HSE06, relaxed"]}], "long-range_barrier_eV": {"r²SCAN": 1.47, "HSE06": 1.67, "DD-PBE0": 1.68, "HISS": 1.73, "HSE06, relaxed": 1.67}, "its_range_across_methods": {"eV": 0.26, "percent_of_their_mean": 16}, "that_barrier_plus_the_lowest_site's_formation_energy_eV": {"r²SCAN": 3.58, "HSE06": 3.95, "DD-PBE0": 4.76, "HISS": 4.87, "HSE06, relaxed": 4.0}, "plainly_relaxed_vacancies_over_the_lowest_site_in_r²SCAN_eV": {"least": 0.07, "median": 1.79}, "level_(+2/0)_between_the_lowest_forms,_from_the_conduction_edge_eV": {"r²SCAN": 0.41, "HSE06": 0.26, "DD-PBE0": -0.11, "HISS": 0.08, "HSE06, relaxed": 0.23}, "diffusivity": {"100 °C": {"log10_of_D_in_cm²/s": {"r²SCAN": -18.0, "HSE06": -20.6, "DD-PBE0": -21.9, "HISS": -23.8, "HSE06, relaxed": -20.3}, "range_in_decades": 5.8, "log10_of_D_at_the_edge": {"r²SCAN": -18.0, "HSE06": -20.6, "DD-PBE0": -24.8, "HISS": -23.8, "HSE06, relaxed": -20.3}}, "200 °C": {"log10_of_D_in_cm²/s": {"r²SCAN": -14.2, "HSE06": -16.1, "DD-PBE0": -17.1, "HISS": -18.8, "HSE06, relaxed": -15.9}, "range_in_decades": 4.5, "log10_of_D_at_the_edge": {"r²SCAN": -14.2, "HSE06": -16.1, "DD-PBE0": -19.2, "HISS": -18.8, "HSE06, relaxed": -15.9}}, "300 °C": {"log10_of_D_in_cm²/s": {"r²SCAN": -11.8, "HSE06": -13.2, "DD-PBE0": -13.9, "HSE06, relaxed": -13.0}, "range_in_decades": 3.6, "log10_of_D_at_the_edge": {"r²SCAN": -11.8, "HSE06": -13.2, "HSE06, relaxed": -13.0}}, "400 °C": {"log10_of_D_in_cm²/s": {"r²SCAN": -10.0, "HSE06": -11.2, "DD-PBE0": -11.8, "HISS": -13.0, "HSE06, relaxed": -11.0}, "range_in_decades": 3.0, "log10_of_D_at_the_edge": {"r²SCAN": -10.0, "HSE06": -11.2, "DD-PBE0": -13.1, "HISS": -13.1, "HSE06, relaxed": -11.0}}}, "Arrhenius_fit_of_D": {"activation_energy_eV": {"r²SCAN": 1.32, "HSE06": 1.57, "DD-PBE0": 1.69, "HISS": 1.78, "HSE06, relaxed": 1.55}, "log10_of_D0_in_cm²/s": {"r²SCAN": -0.2, "HSE06": 0.6, "DD-PBE0": 0.9, "HISS": 0.3, "HSE06, relaxed": 0.6}}, "notes": ["The defect was undone at 71 minima of charge +2, and gains of up to 0.57 eV were added back at 106 of all 645. Without that, r²SCAN's barrier in the search would be 1.89 eV and not 1.47."], "run_times": ["rough r²SCAN relaxations of a search, in our DFT code, 269 runs (168 atoms): 60 to 2,126 s each on 4 vCPUs (AMD EPYC, Intel Xeon).", "rough r²SCAN searches for saddles, from guesses or nudged elastic bands, with their descents, in our DFT code, 216 runs (167 atoms): 486 to 7,096 s each on 4 vCPUs (AMD EPYC, Intel Xeon).", "rough r²SCAN nudged elastic bands with twice the images, and their saddles and descents, in our DFT code, 6 runs (167 atoms): 462 to 1,830 s each on 8 vCPUs (AMD EPYC).", "r²SCAN relaxation and single point, in our DFT code, 7 runs (167 atoms): 169 to 616 s each on 8 vCPUs (AMD EPYC, Intel Xeon).", "single points in HSE06, DD-PBE0, HISS, with the search for lower states, in our DFT code, 22 runs (167 atoms): 40 to 73 s each on one H100.", "HSE06 relaxation and single point, in our DFT code, 4 runs (167 atoms): 364 to 1,309 s each on 16 vCPUs (AMD EPYC, Intel Xeon).", "the whole cell's rough r²SCAN force constants, by finite differences, in our DFT code, 16 runs (167 atoms): 130 to 183 s each on one H100.", "single points in HSE06, DD-PBE0, HISS, with the search for lower states, in our DFT code, 4 runs (167 atoms): 661 to 2,194 s each on 16 vCPUs (AMD EPYC, Intel Xeon).", "HSE06 relaxation and single point, in our DFT code, 3 runs (167 atoms): 22 to 29 s each on one H100.", "the whole cell's rough r²SCAN force constants, by finite differences, in our DFT code, 10 runs (167 atoms): 6,828 to 15,258 s each on 4 vCPUs (AMD EPYC, Intel Xeon).", "r²SCAN saddle search and single point, in our DFT code, 19 runs (167 atoms): 162 to 634 s each on 8 vCPUs (AMD EPYC, Intel Xeon).", "HSE06 saddle search and single point, in our DFT code, 16 runs (167 atoms): 28 to 47 s each on one H100.", "HSE06 saddle search and single point, in our DFT code, 3 runs (167 atoms): 646 to 2,481 s each on 16 vCPUs (AMD EPYC, Intel Xeon).", "the molecule O₂ in each method, in our DFT code (2 atoms): 256 s on 8 vCPUs (AMD EPYC)."]}